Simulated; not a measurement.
{"material": "I4/mcm SrS₂(100) on P-3m1 Ge₂Sb₂Te₅(0001)", "family": "junctions of semiconductors and insulators", "design": {"substrate": "Ge2Sb2Te5", "film": "SrS2", "fit": 1}, "method": "One abrupt interface between two stoichiometric slabs in vacuum, at 0 K, with the film strained to the substrate. Indices are on the axes of each space group's standard setting. Each crystal was relaxed beforehand in r²SCAN+rVV10 in VASP. The learned potential PET-MAD ranked its faces and endings, and with D3 chose the arrangement, and but for magnetic metals and some other magnets set the film's thinning and inner displacements and each slab's far face, which DFT holds as they are. r²SCAN+rVV10 in our DFT code (PAW, 480 eV, dipole correction) relaxed up to 6 Å on each side of the interface, and the same atoms of each slab alone, for up to three pairs of endings. The values are those of the pair with the highest work of separation less the cost of its two cuts, which is the potential's less what the bare slabs gain in DFT. Band edges are those of the unstrained bulk crystals in HSE06, plus any spin–orbit shift from r²SCAN in VASP, lined up by the atoms' potentials in each slab's middle, and followed to the interface along any field there.", "check_against_measurements": {"summary": "The valence offsets were compared with published measurements on 103 pairs, whatever face was measured, and the conduction offsets on 40, many of them derived from measured gaps. They were 0.91 and 0.93 eV off (root mean square). Half of the valence offsets were within 0.38 eV, but 19 missed by over 1 eV, and the worst by 3.9 eV. Sorted afterwards, those with a face that is said to be made neutral by a partly filled plane, or with a warning of a field, did no better than predicting no change, and those with a gap of over 6 eV were about 1.2 eV off. The work and the dipole are unchecked. About a fifth of the library was added after this comparison: most of its magnets, ordered alloys and semimetals, every crystal of over 24 atoms, and those with Pr, Nd or a noble gas.", "properties": {"valence offset": {"bar": "missed, with a mean error in a change of 0.92 eV, against a bar of 0.35 and 1.76 for predicting no change", "least_change_taken_as_resolved": "0.95 eV"}, "conduction offset": {"bar": "missed, with a mean error in a change of 0.70 eV, against a bar of 0.35 and 1.42 for predicting no change", "least_change_taken_as_resolved": "0.95 eV"}}}, "known_limit": "Our DFT code often warns that a k-mesh, which is shifted off Γ, lacks the crystal's symmetry. For 107 bulk crystals with that warning, the HSE06 gaps were within 0.1 eV of VASP's. Its effect on the slabs is untested.", "warnings": ["Spin–orbit coupling may close or invert Ge₂Sb₂Te₅'s gap, which these edges don't allow for, so they may be out by a few tenths of an eV.", "Ge₂Sb₂Te₅ is a small ordered cell, which stands for a crystal whose mixed atoms are usually disordered. Its gap and band edges may differ from a random one's by a few tenths of an eV.", "Nothing tests how far the two crystals would react in time, or whether this interface could be grown. Other faces, endings or oxygen contents can give very different values."], "substrate": {"formula": "Ge2Sb2Te5", "space_group": "P-3m1", "lattice_lengths_A": [4.243, 4.243, 17.33], "face": "(0001)", "cells_in_the_ending": 1, "outer_planes_before_relaxing": "Te, Sb at 1.7 Å", "on_the_relaxed_bare_face": "each element's outermost atom lies at a depth of 0.0 Å for Te, 1.7 Å for Sb and 5.4 Å for Ge", "hse06_gap_eV": 0.33, "r2scan_rvv10_gap_without_spin_orbit_coupling_eV": 0.37, "spin_orbit_coupling_included": true, "bare_ionisation_energy_eV": 4.65, "bare_electron_affinity_eV": 4.32}, "film": {"formula": "SrS2", "space_group": "I4/mcm", "lattice_lengths_A": [6.103, 6.103, 7.635], "face": "(100)", "cells_in_the_ending": 1, "outer_planes_before_relaxing": "S₂, Sr₂ at 0.7 Å, S₂ at 1.5 Å", "on_the_relaxed_bare_face": "each element's outermost atom lies at a depth of 0.0 Å for S and 0.9 Å for Sr", "note": "The lattice lengths are the unstrained crystal's, and the bare levels the strained film's.", "hse06_gap_eV": 2.38, "r2scan_rvv10_gap_without_spin_orbit_coupling_eV": 1.68, "spin_orbit_coupling_included": true, "bare_ionisation_energy_eV": 4.8, "bare_electron_affinity_eV": 2.42}, "fit": "2 cells of SrS₂(100) on 6 of Ge₂Sb₂Te₅(0001), with [001] along [1-100], in 93.6 Å² and 180 atoms; the film is strained by +4.3% and −3.7% in the plane and −1.1% along its normal", "values": {"valence_offset_eV": -0.28, "conduction_offset_eV": 1.77, "work_of_separation_J_per_m2": 0.43, "shortest_distance_across_A": 3.27, "interface_dipole_eV": -0.13, "alignment": "straddling (type I), with the lower conduction edge in Ge₂Sb₂Te₅ and the higher valence edge in Ge₂Sb₂Te₅"}, "standard_errors": {}, "definitions": {"valence_offset_eV": "The film's valence edge less the substrate's.", "conduction_offset_eV": "The film's conduction edge less the substrate's.", "work_of_separation_J_per_m2": "The energy to part the interface into two relaxed slabs, with the film still strained.", "shortest_distance_across_A": "The shortest distance between an atom of the substrate and one of the film.", "interface_dipole_eV": "How far joining raises the film's levels against the substrate's, from where a common vacuum level puts them."}, "search": ["the learned potential PET-MAD, with D3's dispersion, relaxed 32 placings, and has a work of separation of 0.45 J/m² for this one", "Ge₂Sb₂Te₅ ends, before relaxing and in one cell of its face, in Te, Sb at 1.7 Å", "SrS₂ ends, before relaxing and in one cell of its face, in S₂, Sr₂ at 0.7 Å, S₂ at 1.5 Å"], "other_endings": [], "bonding": "shortest distance across 3.27 Å (S–Te, the film's atom first); contacts within 1.17 times their covalent radii and 0.7 Å of both atoms' shortest: Sr–Te 4.3 per nm² at 3.48–3.62 Å", "structure": {"cell_A": [[0.0, 7.35, 0.0], [-12.73, 0.0, 0.0], [0.0, 0.0, 64.0]], "symbols": "Te Sb Te Ge Te Ge Te Sb Te Te Sb Te Ge Te Ge Te Sb Te Te Sb Te Ge Te Ge Te Sb Te Te Sb Te Ge Te Ge Te Sb Te Te Sb Te Ge Te Ge Te Sb Te Te Sb Te Ge Te Ge Te Sb Te Te Sb Te Ge Te Ge Te Sb Te Te Sb Te Ge Te Ge Te Sb Te Te Sb Te Ge Te Ge Te Sb Te Te Sb Te Ge Te Ge Te Sb Te Te Sb Te Ge Te Ge Te Sb Te Te Sb Te Ge Te Ge Te Sb Te S S Sr Sr S S S S Sr Sr S S S S Sr Sr S S S S Sr Sr S S S S Sr Sr S S S S Sr Sr S S S S Sr Sr S S S S Sr Sr S S S S Sr Sr S S S S Sr Sr S S S S Sr Sr S S S S Sr Sr S S", "substrate_atoms": 108, "positions_from_the_learned_potential_A": [[-6.36, 1.23, 6.67], [-8.48, 0.0, 8.38], [-8.48, 2.45, 10.39], [-6.36, 1.22, 12.05], [-8.49, -0.0, 13.77], [-8.49, 2.45, 15.49], [-6.36, 1.22, 17.15], [-8.49, -0.0, 19.18], [-8.49, 2.45, 20.88], [-6.36, 1.22, 23.99], [-8.49, -0.0, 25.69], [-8.49, 2.45, 27.72], [-6.36, 1.22, 29.38], [-8.49, -0.0, 31.1], [-8.49, 2.45, 32.82], [-6.4, 1.21, 34.43], [-8.47, 7.34, 36.49], [-8.54, 2.39, 38.21], [-8.48, 4.9, 6.67], [-10.6, 3.68, 8.38], [-10.61, 6.13, 10.39], [-8.49, 4.9, 12.05], [-10.61, 3.67, 13.77], [-10.61, 6.12, 15.49], [-8.49, 4.9, 17.15], [-10.61, 3.67, 19.18], [-10.61, 6.12, 20.88], [-8.49, 4.9, 23.99], [-10.61, 3.67, 25.69], [-10.61, 6.12, 27.72], [-8.49, 4.9, 29.38], [-10.61, 3.67, 31.1], [-10.61, 6.12, 32.82], [-8.47, 4.87, 34.47], [-10.62, 3.63, 36.48], [-10.58, 6.09, 38.2], [-2.12, 1.23, 6.67], [-4.24, 0.0, 8.38], [-4.24, 2.45, 10.39], [-2.12, 1.22, 12.05], [-4.24, -0.0, 13.77], [-4.24, 2.45, 15.49], [-2.12, 1.22, 17.15], [-4.24, -0.0, 19.18], [-4.24, 2.45, 20.88], [-2.12, 1.22, 23.99], [-4.24, -0.0, 25.69], [-4.24, 2.45, 27.72], [-2.12, 1.22, 29.38], [-4.24, -0.0, 31.1], [-4.24, 2.45, 32.82], [-2.09, 1.26, 34.49], [-4.28, 7.32, 36.48], [-4.18, 2.49, 38.18], [-4.24, 4.9, 6.67], [-6.36, 3.68, 8.38], [-6.36, 6.13, 10.39], [-4.24, 4.9, 12.05], [-6.36, 3.67, 13.77], [-6.36, 6.12, 15.49], [-4.24, 4.9, 17.15], [-6.36, 3.67, 19.18], [-6.36, 6.12, 20.88], [-4.24, 4.9, 23.99], [-6.36, 3.67, 25.69], [-6.36, 6.12, 27.72], [-4.24, 4.9, 29.38], [-6.36, 3.67, 31.1], [-6.36, 6.12, 32.82], [-4.28, 4.91, 34.5], [-6.37, 3.75, 36.5], [-6.31, 6.11, 38.21], [-10.6, 1.23, 6.67], [-12.72, 0.0, 8.38], [-12.73, 2.45, 10.39], [-10.61, 1.22, 12.05], [0.0, 0.0, 13.77], [0.0, 2.45, 15.49], [-10.61, 1.22, 17.15], [0.0, 0.0, 19.18], [0.0, 2.45, 20.88], [-10.61, 1.22, 23.99], [0.0, 0.0, 25.69], [0.0, 2.45, 27.72], [-10.61, 1.22, 29.38], [0.0, 0.0, 31.1], [0.0, 2.45, 32.82], [-10.61, 1.2, 34.51], [-0.01, 0.08, 36.5], [-0.02, 2.49, 38.2], [-12.73, 4.9, 6.67], [-2.12, 3.68, 8.38], [-2.12, 6.13, 10.39], [0.0, 4.9, 12.05], [-2.12, 3.67, 13.77], [-2.12, 6.12, 15.49], [0.0, 4.9, 17.15], [-2.12, 3.67, 19.18], [-2.12, 6.12, 20.88], [0.0, 4.9, 23.99], [-2.12, 3.67, 25.69], [-2.12, 6.12, 27.72], [0.0, 4.9, 29.38], [-2.12, 3.67, 31.1], [-2.12, 6.12, 32.82], [-12.72, 4.91, 34.45], [-2.08, 3.69, 36.49], [-2.21, 6.19, 38.2], [-10.84, 4.45, 57.33], [-2.63, 0.78, 57.33], [-0.37, 2.61, 56.48], [-0.37, 6.28, 56.48], [-2.86, 4.45, 55.96], [-10.61, 0.77, 55.96], [-1.09, 0.78, 54.28], [-12.38, 4.45, 54.27], [-9.92, 6.29, 53.6], [-9.92, 2.61, 53.6], [-12.3, 0.78, 52.81], [-1.17, 4.45, 52.81], [-10.7, 4.45, 51.27], [-2.78, 0.77, 51.27], [-0.37, 2.61, 50.55], [-0.37, 6.28, 50.55], [-2.79, 4.45, 49.83], [-10.69, 0.77, 49.84], [-1.15, 0.77, 48.25], [-12.32, 4.45, 48.25], [-9.92, 6.29, 47.53], [-9.92, 2.61, 47.53], [-12.33, 0.77, 46.82], [-1.15, 4.45, 46.82], [-10.7, 4.44, 45.28], [-2.78, 0.78, 45.27], [-0.37, 2.61, 44.51], [-0.37, 6.28, 44.5], [-2.83, 4.48, 43.79], [-10.64, 0.78, 43.8], [-1.15, 0.77, 42.2], [-12.32, 4.41, 42.19], [-9.91, 6.27, 41.61], [-9.92, 2.59, 41.54], [-12.26, 0.67, 40.88], [-1.2, 4.46, 40.84], [-4.47, 4.45, 57.33], [-9.0, 0.78, 57.33], [-6.73, 2.61, 56.48], [-6.74, 6.28, 56.48], [-9.23, 4.45, 55.96], [-4.24, 0.77, 55.96], [-7.45, 0.78, 54.28], [-6.02, 4.45, 54.27], [-3.55, 6.29, 53.6], [-3.55, 2.61, 53.6], [-5.94, 0.78, 52.81], [-7.54, 4.45, 52.81], [-4.33, 4.45, 51.27], [-9.14, 0.77, 51.27], [-6.74, 2.61, 50.55], [-6.74, 6.28, 50.55], [-9.15, 4.45, 49.83], [-4.33, 0.77, 49.84], [-7.51, 0.77, 48.25], [-5.96, 4.45, 48.25], [-3.56, 6.29, 47.53], [-3.55, 2.61, 47.53], [-5.97, 0.77, 46.82], [-7.51, 4.45, 46.82], [-4.34, 4.46, 45.27], [-9.13, 0.78, 45.28], [-6.73, 2.62, 44.49], [-6.74, 6.29, 44.5], [-9.19, 4.42, 43.8], [-4.28, 0.77, 43.79], [-7.5, 0.79, 42.17], [-5.97, 4.49, 42.16], [-3.55, 6.32, 41.52], [-3.55, 2.64, 41.59], [-5.9, 0.88, 40.81], [-7.6, 4.46, 40.84]], "relaxed_positions_A": [[-6.36, 1.23, 6.67], [-8.48, 0.0, 8.38], [-8.48, 2.45, 10.39], [-6.36, 1.22, 12.05], [-8.49, 0.0, 13.77], [-8.49, 2.45, 15.49], [-6.36, 1.22, 17.15], [-8.49, 0.0, 19.18], [-8.49, 2.45, 20.88], [-6.36, 1.22, 23.99], [-8.49, 0.0, 25.69], [-8.49, 2.45, 27.72], [-6.36, 1.22, 29.38], [-8.49, 0.0, 31.1], [-8.49, 2.45, 32.82], [-6.39, 1.23, 34.44], [-8.47, 7.34, 36.52], [-8.53, 2.41, 38.23], [-8.48, 4.9, 6.67], [-10.6, 3.68, 8.38], [-10.61, 6.13, 10.39], [-8.49, 4.9, 12.05], [-10.61, 3.67, 13.77], [-10.61, 6.12, 15.49], [-8.49, 4.9, 17.15], [-10.61, 3.67, 19.18], [-10.61, 6.12, 20.88], [-8.49, 4.9, 23.99], [-10.61, 3.67, 25.69], [-10.61, 6.12, 27.72], [-8.49, 4.9, 29.38], [-10.61, 3.67, 31.1], [-10.61, 6.12, 32.82], [-8.48, 4.88, 34.5], [-10.62, 3.63, 36.5], [-10.58, 6.11, 38.22], [-2.12, 1.23, 6.67], [-4.24, 0.0, 8.38], [-4.24, 2.45, 10.39], [-2.12, 1.22, 12.05], [-4.24, 0.0, 13.77], [-4.24, 2.45, 15.49], [-2.12, 1.22, 17.15], [-4.24, 0.0, 19.18], [-4.24, 2.45, 20.88], [-2.12, 1.22, 23.99], [-4.24, 0.0, 25.69], [-4.24, 2.45, 27.72], [-2.12, 1.22, 29.38], [-4.24, 0.0, 31.1], [-4.24, 2.45, 32.82], [-2.1, 1.25, 34.51], [-4.28, 7.32, 36.5], [-4.2, 2.49, 38.2], [-4.24, 4.9, 6.67], [-6.36, 3.68, 8.38], [-6.36, 6.13, 10.39], [-4.24, 4.9, 12.05], [-6.36, 3.67, 13.77], [-6.36, 6.12, 15.49], [-4.24, 4.9, 17.15], [-6.36, 3.67, 19.18], [-6.36, 6.12, 20.88], [-4.24, 4.9, 23.99], [-6.36, 3.67, 25.69], [-6.36, 6.12, 27.72], [-4.24, 4.9, 29.38], [-6.36, 3.67, 31.1], [-6.36, 6.12, 32.82], [-4.28, 4.91, 34.5], [-6.37, 3.76, 36.5], [-6.31, 6.11, 38.26], [-10.6, 1.23, 6.67], [-12.72, 0.0, 8.38], [-12.73, 2.45, 10.39], [-10.61, 1.22, 12.05], [0.0, 0.0, 13.77], [0.0, 2.45, 15.49], [-10.61, 1.22, 17.15], [0.0, 0.0, 19.18], [0.0, 2.45, 20.88], [-10.61, 1.22, 23.99], [0.0, 0.0, 25.69], [0.0, 2.45, 27.72], [-10.61, 1.22, 29.38], [0.0, 0.0, 31.1], [0.0, 2.45, 32.82], [-10.61, 1.21, 34.54], [-0.01, 0.1, 36.51], [-0.03, 2.51, 38.23], [-12.73, 4.9, 6.67], [-2.12, 3.68, 8.38], [-2.12, 6.13, 10.39], [0.0, 4.9, 12.05], [-2.12, 3.67, 13.77], [-2.12, 6.12, 15.49], [0.0, 4.9, 17.15], [-2.12, 3.67, 19.18], [-2.12, 6.12, 20.88], [0.0, 4.9, 23.99], [-2.12, 3.67, 25.69], [-2.12, 6.12, 27.72], [0.0, 4.9, 29.38], [-2.12, 3.67, 31.1], [-2.12, 6.12, 32.82], [-12.72, 4.92, 34.47], [-2.09, 3.69, 36.5], [-2.2, 6.2, 38.21], [-10.83, 4.45, 57.33], [-2.63, 0.78, 57.33], [-0.36, 2.61, 56.48], [-0.37, 6.29, 56.48], [-2.86, 4.45, 55.96], [-10.6, 0.78, 55.96], [-1.08, 0.78, 54.28], [-12.38, 4.45, 54.27], [-9.91, 6.29, 53.6], [-9.91, 2.61, 53.6], [-12.3, 0.78, 52.81], [-1.17, 4.45, 52.81], [-10.69, 4.45, 51.27], [-2.77, 0.77, 51.27], [-0.37, 2.61, 50.55], [-0.37, 6.29, 50.55], [-2.78, 4.45, 49.83], [-10.69, 0.77, 49.84], [-1.14, 0.78, 48.25], [-12.32, 4.45, 48.25], [-9.92, 6.29, 47.53], [-9.91, 2.61, 47.53], [-12.33, 0.78, 46.81], [-1.14, 4.45, 46.82], [-10.7, 4.44, 45.28], [-2.77, 0.77, 45.27], [-0.37, 2.61, 44.51], [-0.37, 6.28, 44.5], [-2.83, 4.48, 43.79], [-10.63, 0.78, 43.81], [-1.14, 0.77, 42.19], [-12.32, 4.4, 42.2], [-9.9, 6.27, 41.64], [-9.93, 2.59, 41.57], [-12.23, 0.64, 40.87], [-1.2, 4.46, 40.84], [-4.47, 4.45, 57.33], [-8.99, 0.78, 57.33], [-6.73, 2.61, 56.48], [-6.73, 6.29, 56.48], [-9.22, 4.45, 55.96], [-4.24, 0.78, 55.96], [-7.45, 0.78, 54.28], [-6.01, 4.45, 54.27], [-3.55, 6.29, 53.6], [-3.55, 2.61, 53.6], [-5.93, 0.78, 52.81], [-7.53, 4.45, 52.81], [-4.33, 4.45, 51.27], [-9.14, 0.77, 51.27], [-6.73, 2.61, 50.55], [-6.73, 6.29, 50.55], [-9.14, 4.45, 49.83], [-4.32, 0.77, 49.84], [-7.51, 0.78, 48.25], [-5.95, 4.45, 48.25], [-3.55, 6.29, 47.53], [-3.55, 2.61, 47.53], [-5.96, 0.78, 46.81], [-7.51, 4.45, 46.82], [-4.33, 4.46, 45.27], [-9.12, 0.78, 45.28], [-6.73, 2.62, 44.49], [-6.73, 6.29, 44.51], [-9.19, 4.42, 43.81], [-4.28, 0.78, 43.79], [-7.49, 0.78, 42.18], [-5.97, 4.49, 42.17], [-3.55, 6.31, 41.55], [-3.54, 2.64, 41.61], [-5.89, 0.89, 40.8], [-7.61, 4.45, 40.85]], "largest_force_eV_per_A": 0.027}, "run_times": ["structure search with the learned potential PET-MAD and D3 (180 atoms): 153 s on 16 vCPUs (Intel Xeon).", "r²SCAN+rVV10 potentials and edges of a bulk crystal in our DFT code, 2 runs (6 to 9 atoms): 5 to 9 s each on 16 vCPUs (AMD EPYC).", "HSE06 band edges of a bulk crystal in our DFT code, 2 runs (6 to 9 atoms): 10 to 17 s each on 16 vCPUs (AMD EPYC).", "r²SCAN+rVV10 relaxation of a slab in our DFT code, 3 runs (72 to 180 atoms): 52 to 474 s each on 16 vCPUs (AMD EPYC).", "r²SCAN+rVV10 single point of a slab in our DFT code, 3 runs (72 to 180 atoms): 43 to 408 s each on 16 vCPUs (AMD EPYC)."]}